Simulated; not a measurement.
{"material": "Pbam Bi₂Al₄O₉(001) on I4/mmm SrO₂(001)", "family": "junctions of semiconductors and insulators", "design": {"substrate": "SrO2", "film": "Bi2Al4O9", "fit": 1}, "method": "One abrupt interface between two stoichiometric slabs in vacuum, at 0 K, with the film strained to the substrate. Indices are on the axes of each space group's standard setting. Each crystal was relaxed beforehand in r²SCAN+rVV10 in VASP. The learned potential PET-MAD ranked its faces and endings, and with D3 chose the arrangement, and but for magnetic metals and some other magnets set the film's thinning and inner displacements and each slab's far face, which DFT holds as they are. r²SCAN+rVV10 in our DFT code (PAW, 480 eV, dipole correction) relaxed up to 6 Å on each side of the interface, and the same atoms of each slab alone, for up to three pairs of endings. The values are those of the pair with the highest work of separation less the cost of its two cuts, which is the potential's less what the bare slabs gain in DFT. Band edges are those of the unstrained bulk crystals in HSE06, plus any spin–orbit shift from r²SCAN in VASP, lined up by the atoms' potentials in each slab's middle, and followed to the interface along any field there.", "check_against_measurements": {"summary": "The valence offsets were compared with published measurements on 103 pairs, whatever face was measured, and the conduction offsets on 40, many of them derived from measured gaps. They were 0.91 and 0.93 eV off (root mean square). Half of the valence offsets were within 0.38 eV, but 19 missed by over 1 eV, and the worst by 3.9 eV. Sorted afterwards, those with a face that is said to be made neutral by a partly filled plane, or with a warning of a field, did no better than predicting no change, and those with a gap of over 6 eV were about 1.2 eV off. The work and the dipole are unchecked. About a fifth of the library was added after this comparison: most of its magnets, ordered alloys and semimetals, every crystal of over 24 atoms, and those with Pr, Nd or a noble gas.", "properties": {"valence offset": {"bar": "missed, with a mean error in a change of 0.92 eV, against a bar of 0.35 and 1.76 for predicting no change", "least_change_taken_as_resolved": "0.95 eV"}, "conduction offset": {"bar": "missed, with a mean error in a change of 0.70 eV, against a bar of 0.35 and 1.42 for predicting no change", "least_change_taken_as_resolved": "0.95 eV"}}}, "known_limit": "Our DFT code often warns that a k-mesh, which is shifted off Γ, lacks the crystal's symmetry. For 107 bulk crystals with that warning, the HSE06 gaps were within 0.1 eV of VASP's. Its effect on the slabs is untested.", "warnings": ["Only those faces of Bi₂Al₄O₉ that have small cells were tried, so it may have one of lower energy.", "Nothing tests how far the two crystals would react in time, or whether this interface could be grown. Other faces, endings or oxygen contents can give very different values."], "caution": "Some of these results are doubtful; see the notes after them.", "substrate": {"formula": "SrO2", "space_group": "I4/mmm", "lattice_lengths_A": [3.532, 3.532, 6.64], "face": "(001)", "cells_in_the_ending": 1, "outer_planes_before_relaxing": "O, Sr at 0.7 Å, O at 1.5 Å", "on_the_relaxed_bare_face": "each element's outermost atom lies at a depth of 0.0 Å for O and 0.8 Å for Sr", "hse06_gap_eV": 4.7, "r2scan_rvv10_gap_without_spin_orbit_coupling_eV": 3.46, "spin_orbit_coupling_included": true, "bare_ionisation_energy_eV": 5.97, "bare_electron_affinity_eV": 1.27}, "film": {"formula": "Bi2Al4O9", "space_group": "Pbam", "lattice_lengths_A": [7.695, 8.102, 5.677], "face": "(001)", "cells_in_the_ending": 1, "outer_planes_before_relaxing": "Bi₂O₂, Al₂O₄ at 1.4 Å, Al₄O₆ at 2.8 Å (the cut goes through a plane of Bi₄O₄, and leaves it partly filled, with Bi₂O₂)", "on_the_relaxed_bare_face": "each element's outermost atom lies at a depth of 0.0 Å for O, 0.2 Å for Bi and 1.6 Å for Al", "note": "The lattice lengths are the unstrained crystal's, and the bare levels the strained film's.", "hse06_gap_eV": 3.86, "r2scan_rvv10_gap_without_spin_orbit_coupling_eV": 3.17, "spin_orbit_coupling_included": true, "bare_ionisation_energy_eV": 6.11, "bare_electron_affinity_eV": 2.26}, "fit": "1 cell of Bi₂Al₄O₉(001) on 5 of SrO₂(001), with [010] along [120], in 62.4 Å² and 210 atoms; the film is strained by +2.6% and −2.5% in the plane and +0.2% along its normal", "values": {"valence_offset_eV": -0.19, "conduction_offset_eV": -1.03, "work_of_separation_J_per_m2": 0.5, "shortest_distance_across_A": 2.49, "interface_dipole_eV": -0.04, "alignment": "staggered (type II), with the lower conduction edge in Bi₂Al₄O₉ and the higher valence edge in SrO₂"}, "standard_errors": {}, "definitions": {"valence_offset_eV": "The film's valence edge less the substrate's.", "conduction_offset_eV": "The film's conduction edge less the substrate's.", "work_of_separation_J_per_m2": "The energy to part the interface into two relaxed slabs, with the film still strained.", "shortest_distance_across_A": "The shortest distance between an atom of the substrate and one of the film.", "interface_dipole_eV": "How far joining raises the film's levels against the substrate's, from where a common vacuum level puts them."}, "search": ["the learned potential PET-MAD, with D3's dispersion, relaxed 32 placings, and has a work of separation of 0.47 J/m² for this one", "SrO₂ ends, before relaxing and in one cell of its face, in O, Sr at 0.7 Å, O at 1.5 Å", "Bi₂Al₄O₉ ends, before relaxing and in one cell of its face, in Bi₂O₂, Al₂O₄ at 1.4 Å, Al₄O₆ at 2.8 Å (the cut goes through a plane of Bi₄O₄, and leaves it partly filled, with Bi₂O₂)"], "other_endings": [], "bonding": "shortest distance across 2.49 Å (Bi–O, the film's atom first); contacts within 1.17 times their covalent radii and 0.7 Å of both atoms' shortest: Bi–O 1.6 per nm² at 2.49 Å, O–Sr 3.2 per nm² at 2.63–2.64 Å", "structure": {"cell_A": [[3.532, 7.063, 0.0], [-7.063, 3.532, 0.0], [0.0, 0.0, 56.0]], "symbols": "O Sr O O Sr O O Sr O O Sr O O Sr O O Sr O O Sr O O Sr O O Sr O O Sr O O Sr O O Sr O O Sr O O Sr O O Sr O O Sr O O Sr O O Sr O O Sr O O Sr O O Sr O O Sr O O Sr O O Sr O O Sr O O Sr O O Sr O O Sr O O Sr O O Sr O Bi Bi O O O O O O Al Al Al Al Al Al O O O O O O Al Al O O O O Bi Bi Bi Bi O O O O O O O O Al Al Al Al Al Al O O O O O O Al Al O O O O Bi Bi Bi Bi O O O O O O O O Al Al Al Al Al Al O O O O O O Al Al O O O O Bi Bi Bi Bi O O O O O O O O Al Al Al Al Al Al O O O O O O Al Al O O O O Bi Bi O O", "substrate_atoms": 90, "positions_from_the_learned_potential_A": [[-0.0, 7.06, 6.58], [-1.77, 5.29, 7.38], [-0.0, 7.06, 8.09], [-1.78, 5.3, 9.93], [-3.54, 3.53, 10.68], [-1.77, 5.3, 11.42], [-3.53, 3.53, 13.25], [-1.77, 5.3, 14.0], [-3.53, 3.53, 14.74], [-1.77, 5.3, 16.57], [-3.53, 3.53, 17.32], [-1.77, 5.3, 18.06], [-3.53, 3.53, 19.89], [-1.78, 5.29, 20.65], [-3.53, 3.52, 21.38], [-1.83, 5.26, 23.32], [-3.53, 3.48, 24.1], [-1.66, 5.34, 24.82], [-3.54, 3.52, 6.58], [-1.77, 8.82, 7.38], [-3.53, 3.53, 8.09], [-1.78, 8.83, 9.93], [-3.54, 7.06, 10.68], [-1.77, 8.83, 11.42], [-3.53, 7.06, 13.25], [-1.77, 8.83, 14.0], [-3.53, 7.06, 14.74], [-1.77, 8.83, 16.57], [-3.53, 7.06, 17.32], [-1.77, 8.83, 18.06], [-3.53, 7.06, 19.89], [-1.76, 8.82, 20.63], [-3.51, 7.07, 21.39], [-1.83, 8.86, 23.24], [-3.58, 7.09, 24.13], [-1.69, 8.75, 24.72], [-3.54, 7.06, 6.58], [-5.3, 5.29, 7.38], [-3.53, 7.06, 8.09], [-5.31, 5.3, 9.93], [3.53, 7.06, 10.68], [-5.3, 5.3, 11.42], [0.0, 0.0, 13.25], [-5.3, 5.3, 14.0], [0.0, 0.0, 14.74], [-5.3, 5.3, 16.57], [0.0, 0.0, 17.32], [-5.3, 5.3, 18.06], [0.0, 0.0, 19.89], [-5.27, 5.3, 20.65], [-7.05, 3.53, 21.36], [-5.3, 5.32, 23.25], [-0.03, 0.04, 23.78], [-5.32, 5.24, 24.76], [3.53, 7.06, 6.58], [1.76, 5.29, 7.38], [-3.53, 10.59, 8.09], [1.76, 5.3, 9.93], [-0.0, 3.53, 10.68], [1.77, 5.3, 11.42], [-0.0, 3.53, 13.25], [1.77, 5.3, 14.0], [-0.0, 3.53, 14.74], [1.77, 5.3, 16.57], [-0.0, 3.53, 17.32], [1.77, 5.3, 18.06], [-0.0, 3.53, 19.89], [1.77, 5.28, 20.63], [0.0, 3.53, 21.38], [1.73, 5.3, 23.2], [0.02, 3.52, 23.95], [1.78, 5.37, 24.7], [-0.0, 3.52, 6.58], [-1.77, 1.76, 7.38], [-0.0, 3.53, 8.09], [-1.78, 1.77, 9.93], [-0.0, 7.06, 10.68], [-1.77, 1.77, 11.42], [-0.0, 7.06, 13.25], [-1.77, 1.77, 14.0], [-0.0, 7.06, 14.74], [-1.77, 1.77, 16.57], [-0.0, 7.06, 17.32], [-1.77, 1.77, 18.06], [-0.0, 7.06, 19.89], [-1.77, 1.78, 20.62], [0.0, 7.05, 21.38], [-1.77, 1.77, 23.17], [0.02, 7.07, 23.91], [-1.71, 1.74, 24.67], [0.47, 2.28, 49.24], [0.54, 6.65, 49.24], [1.36, 4.14, 49.42], [-2.04, 1.41, 49.42], [2.19, 6.05, 47.99], [-4.78, 5.73, 48.04], [-1.01, 3.23, 47.99], [-0.61, 8.06, 48.04], [-4.78, 7.68, 47.86], [-2.59, 2.17, 47.86], [2.7, 6.94, 46.53], [-4.67, 4.61, 46.65], [-1.57, 7.48, 46.65], [-0.6, 4.17, 46.53], [-6.27, 3.96, 46.45], [-1.14, 5.81, 46.45], [1.15, 4.01, 46.45], [-3.34, 7.75, 46.72], [-3.39, 3.36, 46.72], [-2.02, 1.18, 46.46], [-4.56, 7.57, 45.2], [-2.8, 2.28, 45.2], [-4.32, 5.66, 45.23], [2.38, 5.94, 45.1], [-0.95, 8.38, 45.22], [-1.2, 3.32, 45.1], [0.08, 2.23, 43.74], [-2.15, 9.37, 43.74], [-2.81, 5.29, 43.74], [0.74, 6.31, 43.74], [1.27, 4.02, 43.74], [-3.34, 7.58, 43.74], [-3.52, 3.26, 43.74], [-2.08, 1.28, 43.74], [2.33, 5.95, 42.32], [-4.4, 5.65, 42.33], [-1.16, 3.27, 42.32], [-0.91, 8.33, 42.32], [-4.57, 7.57, 42.26], [-2.8, 2.27, 42.26], [2.62, 6.97, 40.9], [-4.7, 4.63, 40.9], [-1.54, 7.47, 40.9], [-0.53, 4.13, 40.9], [-6.33, 4.03, 40.9], [-1.03, 5.8, 40.9], [1.22, 3.9, 40.9], [-3.29, 7.71, 40.89], [-3.44, 3.38, 40.9], [-2.16, 1.16, 40.9], [-4.57, 7.57, 39.53], [-2.8, 2.27, 39.53], [-4.4, 5.65, 39.47], [2.33, 5.95, 39.47], [-0.91, 8.32, 39.47], [-1.16, 3.27, 39.47], [0.08, 2.23, 38.05], [-2.15, 9.37, 38.05], [-2.81, 5.29, 38.05], [0.74, 6.31, 38.05], [1.27, 4.02, 38.05], [-3.34, 7.58, 38.05], [-3.52, 3.26, 38.05], [-2.08, 1.28, 38.05], [2.33, 5.95, 36.63], [-4.4, 5.65, 36.64], [-1.16, 3.27, 36.63], [-0.91, 8.33, 36.63], [-4.57, 7.57, 36.57], [-2.8, 2.27, 36.57], [2.62, 6.97, 35.21], [-4.7, 4.63, 35.21], [-1.54, 7.47, 35.21], [-0.53, 4.13, 35.21], [-6.33, 4.03, 35.21], [-1.03, 5.8, 35.21], [1.22, 3.9, 35.21], [-3.29, 7.71, 35.2], [-3.44, 3.38, 35.21], [-2.16, 1.16, 35.21], [-4.57, 7.57, 33.84], [-2.8, 2.27, 33.85], [-4.4, 5.65, 33.78], [2.33, 5.95, 33.78], [-0.91, 8.32, 33.78], [-1.16, 3.27, 33.78], [0.08, 2.2, 32.38], [-2.12, 9.35, 32.33], [-2.85, 5.29, 32.34], [0.72, 6.3, 32.39], [1.25, 4.01, 32.36], [-3.36, 7.59, 32.38], [-3.5, 3.25, 32.37], [-2.07, 1.26, 32.36], [2.23, 5.95, 30.9], [-4.48, 5.65, 30.99], [-1.12, 3.21, 30.9], [-0.85, 8.25, 30.97], [-4.59, 7.58, 30.9], [-2.78, 2.25, 30.88], [2.55, 6.96, 29.45], [-4.79, 4.65, 29.55], [-1.47, 7.43, 29.52], [-0.5, 4.05, 29.45], [-6.39, 4.0, 29.57], [-1.08, 5.73, 29.45], [1.25, 3.88, 29.44], [-3.22, 7.64, 29.63], [-3.55, 3.39, 29.61], [-2.22, 1.16, 29.41], [-4.41, 7.5, 28.24], [-2.95, 2.38, 28.2], [-4.35, 5.63, 28.14], [2.57, 5.85, 28.07], [-0.98, 8.36, 28.06], [-1.34, 3.37, 28.06], [-2.53, 9.45, 27.0], [-2.46, 5.11, 27.16], [-3.41, 7.53, 26.7], [-3.49, 3.29, 26.7]], "relaxed_positions_A": [[-0.0, 7.06, 6.58], [-1.77, 5.29, 7.38], [-0.0, 7.06, 8.09], [-1.78, 5.3, 9.93], [-3.54, 3.53, 10.68], [-1.77, 5.3, 11.42], [-3.53, 3.53, 13.25], [-1.77, 5.3, 14.0], [-3.53, 3.53, 14.74], [-1.77, 5.3, 16.57], [-3.53, 3.53, 17.32], [-1.77, 5.3, 18.06], [-3.53, 3.53, 19.89], [-1.78, 5.29, 20.64], [-3.54, 3.52, 21.38], [-1.81, 5.26, 23.29], [-3.53, 3.48, 24.08], [-1.7, 5.32, 24.79], [-3.54, 3.52, 6.58], [-1.77, 8.82, 7.38], [-3.53, 3.53, 8.09], [-1.78, 8.83, 9.93], [-3.54, 7.06, 10.68], [-1.77, 8.83, 11.42], [-3.53, 7.06, 13.25], [-1.77, 8.83, 14.0], [-3.53, 7.06, 14.74], [-1.77, 8.83, 16.57], [-3.53, 7.06, 17.32], [-1.77, 8.83, 18.06], [-3.53, 7.06, 19.89], [-1.76, 8.82, 20.62], [-3.51, 7.07, 21.38], [-1.82, 8.87, 23.24], [-3.58, 7.08, 24.1], [-1.69, 8.72, 24.71], [-3.54, 7.06, 6.58], [-5.3, 5.29, 7.38], [-3.53, 7.06, 8.09], [-5.31, 5.3, 9.93], [3.53, 7.06, 10.68], [-5.3, 5.3, 11.42], [0.0, 0.0, 13.25], [-5.3, 5.3, 14.0], [0.0, 0.0, 14.74], [-5.3, 5.3, 16.57], [0.0, 0.0, 17.32], [-5.3, 5.3, 18.06], [0.0, 0.0, 19.89], [-5.27, 5.3, 20.65], [-7.05, 3.53, 21.36], [-5.3, 5.32, 23.24], [-0.04, 0.05, 23.76], [-5.31, 5.24, 24.74], [3.53, 7.06, 6.58], [1.76, 5.29, 7.38], [-3.53, 10.59, 8.09], [1.76, 5.3, 9.93], [-0.0, 3.53, 10.68], [1.77, 5.3, 11.42], [0.0, 3.53, 13.25], [1.77, 5.3, 14.0], [0.0, 3.53, 14.74], [1.77, 5.3, 16.57], [0.0, 3.53, 17.32], [1.77, 5.3, 18.06], [0.0, 3.53, 19.89], [1.77, 5.28, 20.62], [-0.0, 3.53, 21.38], [1.74, 5.29, 23.19], [0.01, 3.51, 23.92], [1.78, 5.37, 24.68], [-0.0, 3.52, 6.58], [-1.77, 1.76, 7.38], [-0.0, 3.53, 8.09], [-1.78, 1.77, 9.93], [-0.0, 7.06, 10.68], [-1.77, 1.77, 11.42], [0.0, 7.06, 13.25], [-1.77, 1.77, 14.0], [0.0, 7.06, 14.74], [-1.77, 1.77, 16.57], [0.0, 7.06, 17.32], [-1.77, 1.77, 18.06], [0.0, 7.06, 19.89], [-1.77, 1.78, 20.62], [-0.01, 7.05, 21.37], [-1.78, 1.77, 23.16], [0.03, 7.05, 23.87], [-1.72, 1.74, 24.66], [0.47, 2.29, 49.24], [0.54, 6.66, 49.24], [1.36, 4.14, 49.42], [-2.04, 1.42, 49.42], [2.19, 6.05, 47.99], [-4.78, 5.73, 48.04], [-1.01, 3.23, 47.99], [-0.61, 8.06, 48.04], [-4.77, 7.68, 47.86], [-2.59, 2.17, 47.86], [2.7, 6.95, 46.53], [-4.67, 4.62, 46.65], [-1.57, 7.48, 46.65], [-0.59, 4.18, 46.53], [-6.27, 3.96, 46.45], [-1.14, 5.81, 46.45], [1.15, 4.01, 46.45], [-3.34, 7.75, 46.72], [-3.39, 3.37, 46.72], [-2.02, 1.18, 46.46], [-4.56, 7.57, 45.2], [-2.8, 2.28, 45.2], [-4.32, 5.66, 45.23], [2.38, 5.95, 45.1], [-0.95, 8.39, 45.22], [-1.2, 3.32, 45.1], [0.08, 2.23, 43.74], [-2.15, 9.38, 43.74], [-2.81, 5.29, 43.74], [0.74, 6.31, 43.74], [1.27, 4.03, 43.74], [-3.34, 7.58, 43.74], [-3.52, 3.26, 43.74], [-2.08, 1.28, 43.74], [2.33, 5.96, 42.32], [-4.4, 5.65, 42.33], [-1.16, 3.28, 42.32], [-0.91, 8.33, 42.32], [-4.57, 7.57, 42.26], [-2.8, 2.27, 42.26], [2.62, 6.98, 40.9], [-4.69, 4.64, 40.9], [-1.54, 7.48, 40.9], [-0.53, 4.14, 40.9], [-6.33, 4.04, 40.9], [-1.03, 5.81, 40.9], [1.22, 3.9, 40.9], [-3.29, 7.71, 40.89], [-3.44, 3.39, 40.9], [-2.16, 1.16, 40.9], [-4.57, 7.57, 39.53], [-2.8, 2.27, 39.53], [-4.4, 5.65, 39.47], [2.33, 5.96, 39.47], [-0.91, 8.33, 39.47], [-1.16, 3.28, 39.47], [0.08, 2.23, 38.05], [-2.15, 9.38, 38.05], [-2.81, 5.29, 38.05], [0.74, 6.31, 38.05], [1.27, 4.03, 38.05], [-3.34, 7.58, 38.05], [-3.52, 3.26, 38.05], [-2.08, 1.28, 38.05], [2.33, 5.96, 36.63], [-4.4, 5.65, 36.64], [-1.16, 3.28, 36.63], [-0.91, 8.33, 36.63], [-4.57, 7.57, 36.57], [-2.8, 2.27, 36.57], [2.62, 6.98, 35.21], [-4.69, 4.64, 35.21], [-1.54, 7.48, 35.21], [-0.53, 4.14, 35.21], [-6.33, 4.04, 35.21], [-1.03, 5.81, 35.21], [1.22, 3.9, 35.21], [-3.29, 7.71, 35.21], [-3.44, 3.39, 35.21], [-2.16, 1.16, 35.21], [-4.57, 7.57, 33.85], [-2.8, 2.27, 33.85], [-4.4, 5.65, 33.78], [2.33, 5.96, 33.78], [-0.91, 8.33, 33.78], [-1.16, 3.28, 33.78], [0.08, 2.21, 32.38], [-2.12, 9.35, 32.33], [-2.84, 5.29, 32.34], [0.72, 6.3, 32.39], [1.25, 4.02, 32.36], [-3.35, 7.59, 32.38], [-3.51, 3.25, 32.37], [-2.07, 1.27, 32.36], [2.23, 5.95, 30.9], [-4.47, 5.66, 30.99], [-1.12, 3.21, 30.9], [-0.86, 8.26, 30.97], [-4.59, 7.58, 30.9], [-2.78, 2.25, 30.88], [2.56, 6.96, 29.46], [-4.79, 4.66, 29.55], [-1.47, 7.43, 29.52], [-0.5, 4.07, 29.46], [-6.39, 4.02, 29.61], [-1.07, 5.74, 29.49], [1.26, 3.88, 29.44], [-3.22, 7.64, 29.63], [-3.55, 3.39, 29.62], [-2.22, 1.17, 29.4], [-4.41, 7.5, 28.24], [-2.95, 2.38, 28.2], [-4.34, 5.63, 28.14], [2.58, 5.86, 28.07], [-0.99, 8.38, 28.07], [-1.35, 3.38, 28.07], [-2.53, 9.44, 26.98], [-2.46, 5.1, 27.15], [-3.42, 7.54, 26.69], [-3.5, 3.29, 26.7]], "largest_force_eV_per_A": 0.078}, "notes_on_the_results": {"warnings": ["Bi₂Al₄O₉'s bare levels, and so the dipole, are those of its partly filled plane, and may be far from a real surface's. So may the line-up, where the crystals hardly bond."]}, "run_times": ["structure search with the learned potential PET-MAD and D3 (210 atoms): 668 s on 16 vCPUs (AMD EPYC).", "r²SCAN+rVV10 potentials and edges of a bulk crystal in our DFT code, 2 runs (3 to 30 atoms): 7 s each on 16 vCPUs (AMD EPYC, Intel Xeon).", "HSE06 band edges of a bulk crystal in our DFT code (3 atoms): 8 s on 16 vCPUs (Intel Xeon).", "HSE06 band edges of a bulk crystal in our DFT code (30 atoms): 16 s on 60 vCPUs (AMD EPYC).", "r²SCAN+rVV10 relaxation of a slab in our DFT code, 3 runs (90 to 210 atoms): 61 to 306 s each on 16 vCPUs (Intel Xeon).", "r²SCAN+rVV10 single point of a slab in our DFT code, 3 runs (90 to 210 atoms): 91 to 523 s each on 16 vCPUs (Intel Xeon)."]}